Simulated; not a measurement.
{"property": "nucleation of a metal on a surface: a small cluster, flat against heaped", "metal": "Nb", "atoms": 3, "substrate": "monolayer MoSe₂", "series": ["Nb clusters on monolayer MoSe₂, by the number of atoms", "Clusters of 3 atoms on monolayer MoSe₂, by the metal", "Clusters of 3 Nb atoms, by the substrate"], "slab": "It's one free-standing layer. Its cell has 48 atoms.", "method": "Plane-wave PAW DFT, with a dipole correction, a 2×2 k-mesh and 0.03 eV of Gaussian smearing, from which the energies are extrapolated to none. r²SCAN+rVV10 (cutoff 450 eV) chose the structures. PBEsol (420 eV) and rev-vdW-DF2 (420 eV) relaxed those again wherever they give a value, with no wider search. Each of these has its own lattice constant. In the DFT code each final energy had a search for lower electronic states with collinear spins, which doesn't try every magnetic order. There is no spin–orbit, zero-point or thermal term, and no vibrations were calculated. The free atom is in each method's lowest state, which needn't be the real atom's.", "search": "The learned potentials PET-MAD-S v1.6.0 and PET-OMat-S v1.0.0 (with D3) and a third one relaxed 370 random, grown and altered starts, and any that split or came within 4.3 Å of its periodic image was dropped. r²SCAN+rVV10 at 450 eV on a 1×1 k-mesh shifted off Γ began to relax 17 of their low structures, and went on with 8, of which 3 had the full settings. A potential also chose some of the relaxations' steps, but every structure here ends on DFT's own forces (at most 0.06 eV/Å, or 0.08 in the other relaxed methods).", "definitions": "A cluster is heaped if an atom sits on top of others, or stands over 1.2 Å above one and clearly further from the slab, so an upright one counts. Any other is called flat, and can be tilted, puckered or even three-dimensional. Either may be a saddle. One under which a bond of the slab has parted counts apart, as reacted. Reactions, alloying and defects weren't searched for. But for their difference, the energies are of the lower of flat and heaped, and a positive binding is a gain.", "known_errors": "This method missed our own marks against measurements. In r²SCAN+rVV10, dimers' binding on metals had a median error of 47% (0.09 eV; always guessing the measured median gives 34%), too strong in 6 of 14, with the right sign in 10 of 11 changes over 0.1 eV. Lone atoms' binding, nearly all on metals, had a median error of 26% (0.53 eV; always guessing the measured median gives 15%), too strong in 21 of 26, with the right sign in 48 of 62 changes over 0.1 eV. Whether the flat cluster of six is the lower gave the observed wetting in 50 of 59 pairs, and wrongly said 'wets' in 9 and 'does not wet' in 0, while guessing that metals alone are wetted gets 50. No nitride, silica or passivated face was among these. A search of twice the effort from another seed, on 25 random pairs of this sort, ended over 0.1 eV lower for 8 of 129 structures and as much higher for 1 (by at most 1.2 eV, or 11% of that one's binding against free atoms). It found 6 forms that the first hadn't, and missed 3. With a denser mesh (and a metal one layer thicker) or a wider sheet, the binding per atom of 12 clusters of four against free atoms moved by at most 0.09 eV (2%). Heaped less flat moved by at most 0.11 eV (10% of its mean size), but for one case whose new search missed the lowest heap, by 2.0 eV.", "doubts": ["Some of these results are doubtful; see the notes after them."], "energies_eV": {"heaped less flat, for the whole cluster (positive if flat is lower)": {"r²SCAN+rVV10": 1.42, "PBEsol": 1.62, "rev-vdW-DF2": 1.24}, "binding per atom, against lone adatoms": {"r²SCAN+rVV10": 1.53}, "binding of the last atom, against a lone adatom": {"r²SCAN+rVV10": 3.14}, "energy per atom over the bulk metal": {"r²SCAN+rVV10": 3.06, "PBEsol": 3.02, "rev-vdW-DF2": 2.99}, "binding per atom, against free atoms": {"r²SCAN+rVV10": 3.7, "PBEsol": 4.69, "rev-vdW-DF2": 4.36}}, "agreement_on_the_sign": {"heaped less flat, for the whole cluster (positive if flat is lower)": "all 3 methods agree", "binding per atom, against lone adatoms": "all 3 methods agree"}, "changes_of_form": ["Of the heaped structures that r²SCAN+rVV10 followed, 7 became flat. So the one that is given may be barely stable, or a saddle."], "structures_in_r²SCAN+rVV10": {"surface_cell_ang": [[13.22, 0.0], [6.61, 11.44]], "flat": {"shape": "planar", "raised_atoms": 0, "distances_between_neighbours_ang": [2.49, 2.49, 2.5], "each_atom's_nearest_in_the_slab_ang": ["Se 2.51, Se 2.51", "Se 2.51, Se 2.51", "Se 2.51, Se 2.51"], "heights_over_the_clean_slab's_highest_atom_but_H_ang": [1.78, 1.79, 1.78], "largest_move_of_a_slab_atom_but_H_ang": 0.31, "bader_charge_e": 1.84, "atoms'_Hirshfeld_moments_muB": [0.3, 0.3, 0.3], "moment_of_the_cell_muB": 1.0, "highest_filled_and_lowest_empty_level_on_the_mesh_from_the_vacuum_eV": [-3.75, -3.52], "binding_within_the_cluster_lifted_off_and_frozen_eV": 6.72, "binding_of_that_frozen_cluster_to_the_slab_eV": 4.38, "distance_to_its_periodic_image_ang": 10.7, "atoms_from_its_middle_ang": ["Nb 0.00 -1.44 0.00", "Nb 1.25 0.72 0.01", "Nb -1.25 0.72 0.00"], "nearest_slab_atoms_ang": ["Se -1.88 -1.08 -1.62", "Se 0.00 2.16 -1.62", "Se 1.88 -1.08 -1.62", "Se -3.33 1.92 -1.74", "Se 0.00 -3.84 -1.74", "Se 3.33 1.92 -1.75", "Mo -1.57 0.91 -3.33", "Mo 0.00 -1.82 -3.33", "Mo 1.58 0.91 -3.33"]}, "heaped": {"shape": "planar", "raised_atoms": 1, "distances_between_neighbours_ang": [2.21, 2.44, 2.47], "each_atom's_nearest_in_the_slab_ang": ["Se 2.68, Se 2.71", "Se 2.67, Se 3.06", "Se 4.13"], "heights_over_the_clean_slab's_highest_atom_but_H_ang": [2.13, 2.25, 3.87], "largest_move_of_a_slab_atom_but_H_ang": 0.04, "bader_charge_e": 0.81, "atoms'_Hirshfeld_moments_muB": [1.2, -0.2, -0.3], "moment_of_the_cell_muB": 1.0, "highest_filled_and_lowest_empty_level_on_the_mesh_from_the_vacuum_eV": [-4.01, -3.64], "binding_within_the_cluster_lifted_off_and_frozen_eV": 7.22, "binding_of_that_frozen_cluster_to_the_slab_eV": 2.47, "distance_to_its_periodic_image_ang": 10.8, "atoms_from_its_middle_ang": ["Nb -1.25 -0.44 -0.62", "Nb 1.18 -0.29 -0.50", "Nb 0.07 0.73 1.12"], "nearest_slab_atoms_ang": ["Se 1.39 1.11 -2.77", "Se -0.29 -1.78 -2.73", "Se -1.96 1.12 -2.73", "Se 3.01 -1.75 -2.73"]}}, "lone_adatom": {"binding_against_the_free_atom_eV": {"r²SCAN+rVV10": 2.17}, "in_r²SCAN+rVV10": {"each_atom's_nearest_in_the_slab_ang": ["Se 2.50, Se 2.50, Se 2.50"], "heights_over_the_clean_slab's_highest_atom_but_H_ang": [1.51], "largest_move_of_a_slab_atom_but_H_ang": 0.18, "bader_charge_e": 0.91, "atoms'_Hirshfeld_moments_muB": [2.8], "moment_of_the_cell_muB": 5.0, "highest_filled_and_lowest_empty_level_on_the_mesh_from_the_vacuum_eV": [-4.03, -3.33]}}, "free_atom's_unpaired_electrons": {"r²SCAN+rVV10": 5.0, "PBEsol": 5.0, "rev-vdW-DF2": 5.0, "HSE06+D3(BJ)": 5.0}, "bulk_metal_cohesive_energy_eV": {"r²SCAN+rVV10": 6.76, "PBEsol": 7.7, "rev-vdW-DF2": 7.34}, "clean_slab_in_r²SCAN+rVV10": {"band_edges_from_the_vacuum_on_a_3x3_mesh_through_Gamma_eV": [-5.58, -4.01]}, "other_runs": "Those of the lone adatom, the clean slab and the other references are in this pair's record of two atoms, and each smaller cluster's in its own.", "notes_on_the_results": {"doubts": ["With 2 Nb a reacted structure lies lower in r²SCAN+rVV10, so the intact ones that the energies use are only metastable.", "The program questioned the state or energy of the flat cluster in PBEsol (unconfirmed_state), the flat cluster in rev-vdW-DF2 (unconfirmed_state), the free atom in PBEsol (fractionally_occupied_shell) and the free atom in rev-vdW-DF2 (fractionally_occupied_shell)."]}, "run_times": ["relaxations with a learned potential, and not DFT, 4 runs (51 atoms): 1 to 14 s each on one shared H100.", "search for a cluster's structures on the learned potential PET-MAD-S v1.6.0 (51 atoms): 210 s on 8 vCPUs (AMD EPYC).", "search for a cluster's structures on the learned potential PET-OMat-S v1.0.0 (51 atoms): 130 s on 8 vCPUs (Intel Xeon).", "r²SCAN+rVV10 points of a first look at a cluster, in the DFT code, 6 runs (51 atoms): 15 to 24 s each on one H100.", "r²SCAN+rVV10 points of a first look at a cluster (first steps chosen on PET-MAD-S v1.6.0, corrected to them), in the DFT code, 5 runs (51 atoms): 22 to 32 s each on one H100.", "r²SCAN+rVV10 points of a first look at a cluster (first steps chosen on PET-OMat-S v1.0.0, corrected to them), in the DFT code, 6 runs (51 atoms): 23 to 30 s each on one H100.", "r²SCAN+rVV10 points that relax a cluster (first steps chosen on PET-MAD-S v1.6.0, corrected to them), in the DFT code, 3 runs (51 atoms): 33 to 87 s each on one H100.", "r²SCAN+rVV10 points that relax a cluster, in the DFT code, 3 runs (51 atoms): 18 to 53 s each on one H100.", "r²SCAN+rVV10 points that relax a cluster (first steps chosen on PET-OMat-S v1.0.0, corrected to them), in the DFT code, 2 runs (51 atoms): 35 to 39 s each on one H100.", "r²SCAN+rVV10 points that relax a cluster, with the search for lower states (first steps chosen on PET-MAD-S v1.6.0, corrected to them), in the DFT code (51 atoms): 45 s on one H100.", "r²SCAN+rVV10 points that relax a cluster, with the search for lower states (first steps chosen on PET-OMat-S v1.0.0, corrected to them), in the DFT code (51 atoms): 71 s on one H100.", "r²SCAN+rVV10 points that relax a cluster, with the search for lower states, in the DFT code (51 atoms): 33 s on one H100.", "PBEsol points that relax a cluster, with the search for lower states (first steps chosen on PET-MAD-S v1.6.0, corrected to them), in the DFT code (51 atoms): 32 s on one H100.", "rev-vdW-DF2 points that relax a cluster, with the search for lower states (first steps chosen on PET-MAD-S v1.6.0, corrected to them), in the DFT code (51 atoms): 35 s on one H100.", "r²SCAN+rVV10 single points of a cluster lifted off its slab, with the search for lower states, in the DFT code, 2 runs (3 atoms): 10 to 17 s each on one H100.", "PBEsol points that relax a cluster, with the search for lower states, in the DFT code (51 atoms): 42 s on one H100.", "rev-vdW-DF2 points that relax a cluster, with the search for lower states, in the DFT code (51 atoms): 28 s on one H100."]}